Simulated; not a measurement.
{"formula": "ZrNi5Sb", "space_group": "P4/mmm", "property": "plasma frequency and Fermi velocity", "method": {"name": "r²SCAN", "program": "The DFT code and BoltzTraP2 26.3.1", "known_error": "In our tests on 28 metals, its plasma frequencies missed the measured ones by 13% in the median and were mostly too high, most of all in the magnets Fe and FeSn, at 1.7 and 2.6 times the measured."}, "notes": ["BoltzTraP2 interpolated the bands from 495 irreducible k-points. The sums over the Fermi surface are at 300 K, without spin–orbit coupling. The plasma frequency is Drude's, unscreened. All electrons are taken to have one mean free path λ, which isn't calculated. Correlations that make electrons heavier are left out."], "values": {"plasma_frequency_eV": 2.17, "rms_fermi_velocity_1e5_m_per_s": 2.31, "resistivity_times_mean_free_path_1e-16_ohm_m2": 27.9, "lowest_plasma_frequency_eV": 1.83, "highest_plasma_frequency_eV": 2.33, "resistivity_times_mean_free_path_along_best_axis_1e-16_ohm_m2": 23.4, "resistivity_times_mean_free_path_along_worst_axis_1e-16_ohm_m2": 45.8}, "structure": {"cell": {"a": 3.71, "c": 7.204}, "sites": [["Zr", "1a", 0, 0, 0], ["Ni", "1c", 0.5, 0.5, 0], ["Ni", "4i", 0, 0.5, 0.2572], ["Sb", "1d", 0.5, 0.5, 0.5]], "relaxed_in": "r²SCAN", "starting_structure": "a guess, made by putting other elements into a known structure and scaling its cell"}, "ground_state": {"method": "r²SCAN", "program": "dft", "energy_above_hull_meV_per_atom": 145, "magnetic_order": "none"}, "notes_on_the_results": {"notes": ["The plasma frequency is 2.33 eV in the ab plane and 1.83 along c, with a root mean square of 2.17. On their own k-mesh, these sums have 0.48 states per eV and atom at the Fermi level.", "The resistivity times λ is 23.4 × 10⁻¹⁶ Ω m² in the ab plane and 45.8 along c, with a harmonic mean of 27.9."]}, "run_times": {"this_property": ["r²SCAN single point with band energies, 2 runs (7 atoms, 432 k-points): 13 s (bands at 90 k-points) and 16 s (bands at 195 k-points) on 4 vCPUs (AMD EPYC).", "r²SCAN single point with band energies, 3 runs (7 atoms, 432 k-points): from 9 s (bands at 320 k-points) to 10 s (bands at 495 k-points) on 16 vCPUs (AMD EPYC), summing to 28 s.", "BoltzTraP2, band interpolation and Boltzmann transport, 3 runs (7 atoms): from 3 s (5 bands, 90 irreducible k-points) to 6 s (6 bands, 495 irreducible k-points) on 4 vCPUs (AMD EPYC), summing to 13 s.", "Together these used 10 vCPU-minutes."]}}